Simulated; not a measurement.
{"property": "local vibrational modes of a defect", "host": "bixbyite In₂O₃", "formula": "In2O3", "defect": "Li on a site of In", "symbol": "Li_In", "charge": "-2", "space_group_of_the_host": "Ia-3", "series": ["Local modes of an atom on a site of In in bixbyite In₂O₃", "Local modes of Li_In in bixbyite In₂O₃, by charge", "Local modes of Li_In(-2) across hosts"], "method": "Every value is calculated by DFT, and not measured, in the plane-wave PAW program VASP 6.6.1, and is in the meta-GGA r²SCAN unless it's under another method's name. The cell has 80 sites, on the lattice of r²SCAN in our DFT code, with one mean-value k-point, a cutoff of 500 eV and the PAW files In_d, Li_sv_GW and O_GW_new. Its charge has a uniform background, and its forces no correction for that. Each run began with a rough one in PBEsol, from neutral atoms, whose mismatch in charge can set off a BRMIX warning there. The form and spin that it starts from were the lowest at this charge in HSE06, in a search of many sites, shapes and spins in our DFT code, in which this charge is stable for some Fermi levels. That leaves out states whose carrier spreads into the host's bands. Such a search misses a lower form in about 4% of cases. r²SCAN relaxed that start, and moved the light atom (Li#1) by ±0.02 Å along three axes. The other force constants began as the perfect supercell's in r²SCAN, with guessed springs for new bonds. Those that a local mode needs were then calculated, by further moves along it, until at least 95% of it lay along calculated moves. That analysis is by our own code. To compare methods, the screened hybrid HSE06 and the GGAs PBEsol and RPBE were each set to relax the defect in that cell, and to move one light atom there along its stiffest axis. As a check, r²SCAN did the same in a larger cell, of 160 sites. All keep that one lattice. Each method's own would change its values. There is no dispersion term, spin–orbit coupling, temperature or zero-point expansion of the lattice.", "lab_check": "For modes of heavier atoms, r²SCAN passed a check against 45 measured lines in semiconductors, with none in an oxide. It found no mode for one. Its harmonic values of the rest were 2.0% off on average and 9% at worst, and its changes between defects in one host were 8% off, with the right sign in 269 of the 270 that were over 3%. HSE06 was about 2% off, and PBEsol and RPBE 3 to 4% too low. Over both H and heavier atoms, 45 isotope shifts were 4.6% off. Most of the measured lines were read in abstracts, reviews and tables, and no mode in a gap of the host's bands was among them.", "known_error": "In 95 defects in oxides, nitrides and other crystals with wide gaps, a cell of about twice this size changed local modes by 0.5% on average and 2.6% at most, but for one that relaxed otherwise. A 2×2×2 k-mesh changed those of about 120 defects by 0.2% on average and 3% at most. Harder PAW files at 950 eV changed 115 defects' modes by 0.5% on average and 7% at most. Moving every atom changed three defects' by at most 0.2%. A mode near a band's edge can count as local in one cell and not in another, and one can be missed if it's weakly localised, above all in a gap, or if it lies mostly on a displaced neighbour. Under 1,000 cm⁻¹ HSE06's values, which come from its forces, are now and then rough. ", "definitions": "A local mode here lies outside the perfect crystal's phonon bands (over 1% above their top, or in a gap and 2.5% clear of them), and has at least 30% of its kinetic energy on the light atoms and their neighbours. The defect's other atoms may have modes of their own, which are given apart, and only where they were calculated and lie over 2% above the bands. The point group is that of the atoms within about 3 Å of the defect, to 0.05 Å. Modes that it makes degenerate are given as one, at their mean, since the cell's shape and its k-points can split them, and can lower the point group too. Wavenumbers are harmonic unless they're called anharmonic, and are for each element's commonest isotope. Whether a mode shows in infrared absorption or Raman scattering isn't calculated. A light atom's force constants and own wavenumbers are with every other atom held, along its three principal axes, and aren't lines of a spectrum. Its quartiles are those of the wavenumbers among which its kinetic energy along that axis is shared once all atoms move. Inside the host's bands these are rough, since they rest mostly on the perfect crystal's force constants, and are no sharp lines. A small v is a vacancy.", "notes": ["The perfect host's force constants were calculated with the PAW file In_d_GW in place of In_d."], "structure_in_r²SCAN": {"shape": "One Li lies on a 6-fold site of In, with 6 O at 2.05 to 2.43 Å.", "point_group": "C2", "atoms_Å": {"Li#1": "0.000 0.000 0.000", "O#2": "-1.119 -1.410 0.971", "O#3": "1.118 -1.410 -0.973", "O#4": "1.613 0.949 1.383", "O#5": "-1.615 0.951 -1.385", "O#6": "1.266 1.429 -1.502", "O#7": "-1.268 1.430 1.499"}, "largest_force_left_eV/Å": 0.008}, "electrons_in_r²SCAN": {"net_spin_μB": 0, "least_gap_within_one_spin_at_the_k_point_eV": 2.39, "energies_of_other_net_spins_above_it_unrelaxed_eV": {"2 μB": 2.47}}, "top_of_the_host's_phonon_bands_in_r²SCAN": "628 cm⁻¹, from the force constants of a perfect cell of 160 sites. Those lack the long-range field of the longest longitudinal optical waves, which may lie higher, or in a gap. Without that field a gap among the optical bands can also close, and a mode in it then isn't listed.", "local_modes": "In r²SCAN none was found about Li#1, whose motion is shared among the host's own modes, or only weakly localised.", "light_atoms_in_r²SCAN": [{"atom": "Li#1", "neighbours_Å": {"O#2": 2.045, "O#3": 2.046, "O#4": 2.327, "O#5": 2.33, "O#7": 2.429, "O#6": 2.429}, "principal_axes": [{"axis": "-0.70 0.01 0.71", "force_constant_eV/Å²": 2.58, "own_wavenumber_cm⁻¹": 316, "quartiles_cm⁻¹": [300, 320, 330]}, {"axis": "0.01 1.00 -0.01", "force_constant_eV/Å²": 2.47, "own_wavenumber_cm⁻¹": 309, "quartiles_cm⁻¹": [290, 290, 310]}, {"axis": "0.71 0.00 0.70", "force_constant_eV/Å²": 1.47, "own_wavenumber_cm⁻¹": 239, "quartiles_cm⁻¹": [170, 180, 320]}]}], "own_wavenumber_of_Li#1_along_its_stiffest_axis": {"by_method_cm⁻¹": {"r²SCAN": 316, "HSE06": 296, "PBEsol": 305, "RPBE": 330, "r²SCAN in the larger cell": 307}, "methods'_range_as_%_of_their_mean": 11.1}, "bonds_by_method_Å": {"mean from Li#1 to O#2 and O#3": {"r²SCAN": 2.045, "HSE06": 2.067, "PBEsol": 2.061, "RPBE": 2.044, "r²SCAN in the larger cell": 2.056}}, "host_crystal": {"primitive_cell_Å": ["5.0785 5.0785 5.0785", "5.0785 -5.0785 -5.0785", "-5.0785 5.0785 -5.0785"], "supercell_matrices": {"80 sites": [[1, 0, 1], [0, 1, 1], [-1, -1, 0]]}}, "run_times": ["r²SCAN relaxation, force constants and local modes, in VASP, in the small cell (80 atoms): 3,198 s on 16 vCPUs (AMD EPYC).", "HSE06 relaxation and displacements, in VASP, in the small cell (80 atoms): 1,678 s on 32 vCPUs (Intel Xeon).", "PBEsol relaxation and displacements, in VASP, in the small cell (80 atoms): 624 s on 16 vCPUs (AMD EPYC).", "RPBE relaxation and displacements, in VASP, in the small cell (80 atoms): 649 s on 16 vCPUs (AMD EPYC).", "r²SCAN relaxation and displacements, in VASP, in the main cell (160 atoms): 2,502 s on 32 vCPUs (AMD EPYC).", "r²SCAN single point at another spin, in VASP, in the small cell (80 atoms): 315 s on 16 vCPUs (AMD EPYC)."]}